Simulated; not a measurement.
{"property": "segregation of a dopant, solute or vacancy to a planar fault", "host": "GaAs", "host_structure": "zinc-blende", "fault": "antiphase boundary on (1 1 0)", "guest": "Sn on a site of As, at a charge of −1", "series": ["Guests on sites of As at the antiphase boundary on (1 1 0) in zinc-blende GaAs"], "definition": "A segregation energy is that of the cell with the guest at a site, less that with it at the reference, 9.1 Å from the fault's middle. A negative one means that the fault binds the guest. The two elements change places across the boundary, so that as built like atoms bond, as many of each. As the clean fault relaxed, its two sides moved 0.3 Å sideways from the ideal structure's. The cell has a uniform background of opposite charge, and no free carriers. The record is for this charge alone, which needn't be the stable one.", "method": "r²SCAN in VASP 6.6.1, with plane waves and PAW, in a fixed periodic cell of 216 sites, in which the faults lie 18 Å apart and the guest 11.3 Å from its images. The learned potential PET-MAD, which knows no charge, relaxed 20 starts, with the guest or its neighbours pushed off each site. r²SCAN relaxed every atom, from each ideal site, shaken and without symmetry. It took the PAW files As, Ga and Sn_d, and our own optimiser moved the atoms. Any Bader charges are critic2's, on VASP's grid, and any moments are within the PAW spheres. The plane waves had a cutoff of 350 eV, with Gaussian smearing of 0.01 eV, and energies are taken to zero width. The k-mesh was 2×2×1, shifted off Γ. Each final structure was run with and without spin, unless it had closed shells and a gap of over 0.4 eV, and the lower state kept. HSE06 and PBEsol repeated the main sites as single points on r²SCAN's structures, at 350 and 350 eV. The structures were scaled by 1.002 for PBEsol, which brings the pure host to that functional's own volume. HSE06 began from r²SCAN's spin, at the one k-point (¼, ¼, ¼) and with a coarser grid for the orbitals, and its energies add r²SCAN's change from those to its own mesh and grid. There is no spin–orbit coupling, and no vibration or temperature. Neighbours are listed out to 3.00 Å, or to 1.22 times the nearest one's distance if that is more. The clean fault's and the perfect crystal's values are from smaller cells, with their own meshes and cutoffs. VASP's warning BRMIX is harmless where it comes from starting a charged cell with neutral atoms' densities.", "known_errors": "No segregation energy has been checked against a measurement. Wider or longer cells moved ten guests' energies by 0.003 eV (3%) on average, and at most by 0.019. A search with about three times the starts, and harder shakes, changed one of 32 cases drawn at random by over 0.01 eV: an interstitial H, by 0.08. None of those guests had a lone pair. Any checks and tests that are quoted were made in another program, our DFT code, on like cells. On 33 cases in semiconductors, the two programs' segregation energies differed on average by 0.005 eV (2%) in r²SCAN and 0.004 (2%) in HSE06, and at most by 0.04 of 1.5 eV.", "doubts": ["Some of these results are doubtful; see the notes after them."], "segregation_energy_on_the_site_nearest_the_fault's_middle_eV": {"r2SCAN": -0.543, "HSE06": -0.543, "PBEsol": -0.458}, "agreement": "The methods agree on the sign. They span 0.085, or 17% of their mean size.", "sites": [{"height_ang": -1.05, "segregation_energy_eV": {"r2SCAN": -0.543, "HSE06": -0.543, "PBEsol": -0.458}, "r2SCAN": {"without_the_guest": {"neighbours_ang": "1 As at 2.452, 2 Ga at 2.480, 1 Ga at 2.487"}, "neighbours_ang": "2 Ga at 2.551, 1 Ga at 2.561, 1 As at 2.601", "move_off_the_site_ang": 0.02, "bader_charge_e": 0.1, "gap_on_a_mesh_that_misses_the_band_edges_eV": 1.04}}, {"height_ang": -3.04, "segregation_energy_eV": {"r2SCAN": 0.081, "HSE06": 0.085, "PBEsol": 0.075}, "r2SCAN": {"without_the_guest": {"neighbours_ang": "1 Ga at 2.446, 2 Ga at 2.452, 1 Ga at 2.460"}, "neighbours_ang": "3 Ga at 2.529, 1 Ga at 2.539", "move_off_the_site_ang": 0.02, "bader_charge_e": -0.1, "gap_on_a_mesh_that_misses_the_band_edges_eV": 1.08}}, {"height_ang": -5.02, "segregation_energy_eV": {"r2SCAN": -0.03}, "r2SCAN": {"without_the_guest": {"neighbours_ang": "2 Ga at 2.456, 2 Ga at 2.465"}, "neighbours_ang": "2 Ga at 2.529, 2 Ga at 2.546", "move_off_the_site_ang": 0.02, "bader_charge_e": -0.1, "gap_on_a_mesh_that_misses_the_band_edges_eV": 1.16}}, {"height_ang": -7.05, "segregation_energy_eV": {"r2SCAN": 0.064}, "r2SCAN": {"without_the_guest": {"neighbours_ang": "4 Ga at 2.453"}, "neighbours_ang": "4 Ga at 2.528", "move_off_the_site_ang": 0.0, "bader_charge_e": -0.1, "gap_on_a_mesh_that_misses_the_band_edges_eV": 1.2}}, {"height_ang": 9.05, "role": "the reference", "stands_at_eV": 0.0, "r2SCAN": {"without_the_guest": {"neighbours_ang": "2 Ga at 2.456, 2 Ga at 2.461"}, "neighbours_ang": "2 Ga at 2.529, 2 Ga at 2.541", "move_off_the_site_ang": 0.0, "bader_charge_e": -0.1, "gap_on_a_mesh_that_misses_the_band_edges_eV": 1.25}}], "clean_fault_r2SCAN": {"energy_mJ_per_m2": 497, "expansion_along_the_normal_ang": 0.044, "volume_for_each_site_ang3": 22.86}, "perfect_crystal_r2SCAN": {"space_group": "F-43m (216)", "unstrained_cell_to_which_the_indices_refer": {"a_ang": 5.672, "b_ang": 5.672, "c_ang": 5.672, "alpha": 90.0, "beta": 90.0, "gamma": 90.0}, "bulk_modulus_at_fixed_shape_and_sites_GPa": 74, "unstrained_gap_on_its_own_denser_mesh_eV": 0.98}, "structures_r2SCAN": {"about": "The atoms are those nearest the guest, in Å from it, with z along the fault's normal.", "cell_ang": [[0.0, 11.344, 0.0], [-12.032, 0.0, 0.0], [0.0, 0.0, 36.183]], "at_a_height_of_-1.05_ang": ["Sn 0.000 0.000 0.000", "Ga -2.075 -1.482 0.094", "Ga 2.074 -1.482 0.093", "Ga 0.000 1.589 -2.008", "As 0.000 1.345 2.226", "Ga -1.991 2.747 2.027", "Ga 1.989 2.749 2.027", "As -2.031 -2.751 -2.011", "As 2.030 -2.752 -2.012", "As 0.000 0.122 -4.004", "As 4.031 0.012 -0.008", "As -4.032 0.012 -0.008", "Ga 0.000 -0.212 4.102", "Ga 2.051 -2.967 1.975", "Ga -2.051 -2.969 1.976", "As -2.016 2.988 -2.029", "As 2.016 2.988 -2.029"], "at_the_reference": ["Sn 0.000 0.000 0.000", "Ga 2.057 1.470 0.000", "Ga -2.057 1.470 0.000", "Ga -0.001 -1.467 -2.075", "Ga 0.000 -1.468 2.074", "As 4.024 0.011 0.000", "As -4.024 0.010 0.001", "As 2.015 -2.872 -2.032", "As -2.016 -2.872 -2.033", "As 2.015 -2.872 2.033", "As -2.015 -2.872 2.034", "As -2.035 2.873 2.014", "As 2.034 2.873 -2.014", "As 2.034 2.873 2.015", "As -2.036 2.874 -2.014", "As 0.000 -0.010 -4.068", "As 0.000 -0.010 4.068"]}, "notes_on_the_results": {"doubts": ["The two farthest sites differ by 0.064 eV, or 12% of the largest energy near the fault, so the reference is that uncertain."]}, "run_times": ["r²SCAN relaxation of the perfect crystal, in VASP (2 atoms): 119 s on 16 vCPUs (AMD EPYC).", "a search of a boundary's structures on the learned potential PET-MAD (36 atoms): 44 s on 16 vCPUs (AMD EPYC).", "r²SCAN relaxation of a fault, with single points of it and of the perfect crystal, in VASP (36 atoms): 2,932 s on 32 vCPUs (AMD EPYC).", "a search of a guest's sites and forms on the learned potential PET-MAD (216 atoms): 63 s on 16 vCPUs (Intel Xeon).", "r²SCAN runs of the wide cell without a guest, in VASP, 2 runs (216 atoms): 500 to 3,442 s each on 32 vCPUs (AMD EPYC, Intel Xeon).", "r²SCAN relaxation and single point of a guest at one site, in VASP, 5 runs (216 atoms): 1,668 to 2,501 s each on 32 vCPUs (AMD EPYC).", "HSE06 single points on r²SCAN's structures, in VASP, 3 runs (216 atoms): 2,105 to 3,012 s each on 32 vCPUs (AMD EPYC, Intel Xeon).", "PBEsol search for the perfect crystal's volume, in VASP (2 atoms): 22 s on 16 vCPUs (Intel Xeon).", "PBEsol single points on r²SCAN's structures, in VASP, 3 runs (216 atoms): 259 to 355 s each on 32 vCPUs (AMD EPYC)."]}